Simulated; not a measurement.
{"series": "Diffusion of Si along the Σ11 (332)[1-10] symmetric tilt boundary of metals", "what_changes": "the host", "about": "These values are gathered from the members' own records, and the series may have further members that aren't given here. A pair of members is compared in the methods that have both. The methods disagree on it if two put it in opposite orders, each by more than any stated margin, and it's otherwise too close to tell if one is within that margin. Signs are counted likewise. A percentage is null where the mean size is within the margin. Agreement between methods doesn't show that they're right.", "quantities": [{"quantity": "activation energy in the easiest direction, in eV", "methods_and_checks": ["r²SCAN forms and saddles in the DFT code, from a learned potential's search, with the other methods as single points on those structures, scaled to their own lattices. They're at 0 K, with one defect in a small periodic cell. Each activation energy counts from the lowest state in its own cell, so a boundary that binds the mover can have a higher one than the crystal and still carry more. H, B, C, N and O were made to travel only as interstitials. This sort missed its lab check, of activation energies in metals. Differences between guests in one metal were off by 0.41 eV, or 148% of their measured size. Differences between metals' self-diffusion were off by 0.50 eV, or 54% of their measured size. Most guests' measurements are of the triple product, which includes segregation, and were compared with the route's top over the guest in the perfect crystal. The median of three of our higher-energy boundaries stood for a polycrystal. Each was taken in its easiest direction, though a real polycrystal needs the harder ones too."], "members": [{"member": "Al (fcc)", "r²SCAN": 0.73, "PBEsol": 0.6, "RPBE": 0.54}, {"member": "Cu (fcc)", "r²SCAN": 1.03, "PBEsol": 1.05, "RPBE": 0.86}, {"member": "Mo (bcc)", "r²SCAN": 2.59, "PBEsol": 2.46, "RPBE": 2.29}, {"member": "W (bcc)", "r²SCAN": 2.87, "PBEsol": 2.7, "RPBE": 2.54}], "agreement": {"margin": 0.05, "all methods": {"on_each_member's_sign": {"agree": 4, "disagree": 0}, "on_each_pair's_order": {"agree": 6, "disagree": 0}}, "PBEsol against r²SCAN": {"on_each_member's_sign": {"agree": 4, "disagree": 0}, "on_each_pair's_order": {"agree": 6, "disagree": 0}, "mean_difference": -0.102, "mean_absolute_difference_as_percent_of_the_mean_size": 6.2, "mean_absolute_difference_in_changes_between_members_as_percent_of_their_mean_size": 7.1}, "RPBE against r²SCAN": {"on_each_member's_sign": {"agree": 4, "disagree": 0}, "on_each_pair's_order": {"agree": 6, "disagree": 0}, "mean_difference": -0.247, "mean_absolute_difference_as_percent_of_the_mean_size": 13.7, "mean_absolute_difference_in_changes_between_members_as_percent_of_their_mean_size": 7.4}}}, {"quantity": "segregation energy of the lowest state, in eV (negative where it's bound)", "methods_and_checks": ["r²SCAN forms and saddles in the DFT code, from a learned potential's search, with the other methods as single points on those structures, scaled to their own lattices. They're at 0 K, with one defect in a small periodic cell. Each activation energy counts from the lowest state in its own cell, so a boundary that binds the mover can have a higher one than the crystal and still carry more. H, B, C, N and O were made to travel only as interstitials. This sort missed its lab check, of activation energies in metals. Differences between guests in one metal were off by 0.41 eV, or 148% of their measured size. Differences between metals' self-diffusion were off by 0.50 eV, or 54% of their measured size. Most guests' measurements are of the triple product, which includes segregation, and were compared with the route's top over the guest in the perfect crystal. The median of three of our higher-energy boundaries stood for a polycrystal. Each was taken in its easiest direction, though a real polycrystal needs the harder ones too."], "members": [{"member": "Al (fcc)", "r²SCAN": -0.31, "PBEsol": -0.25, "RPBE": -0.24}, {"member": "Cu (fcc)", "r²SCAN": -0.21, "PBEsol": -0.21, "RPBE": -0.21}, {"member": "Mo (bcc)", "r²SCAN": -0.68, "PBEsol": -0.51, "RPBE": -0.57}, {"member": "W (bcc)", "r²SCAN": -1.35, "PBEsol": -1.09, "RPBE": -1.16}], "agreement": {"margin": 0.05, "all methods": {"on_each_member's_sign": {"agree": 4, "disagree": 0}, "on_each_pair's_order": {"agree": 5, "disagree": 0, "too_close_to_tell": 1}}, "PBEsol against r²SCAN": {"on_each_member's_sign": {"agree": 4, "disagree": 0}, "on_each_pair's_order": {"agree": 5, "disagree": 0, "too_close_to_tell": 1}, "mean_difference": 0.123, "mean_absolute_difference_as_percent_of_the_mean_size": 19.2, "mean_absolute_difference_in_changes_between_members_as_percent_of_their_mean_size": 23.5}, "RPBE against r²SCAN": {"on_each_member's_sign": {"agree": 4, "disagree": 0}, "on_each_pair's_order": {"agree": 5, "disagree": 0, "too_close_to_tell": 1}, "mean_difference": 0.0925, "mean_absolute_difference_as_percent_of_the_mean_size": 14.5, "mean_absolute_difference_in_changes_between_members_as_percent_of_their_mean_size": 16.1}}}, {"quantity": "activation energy in the easiest direction less the perfect crystal's, in eV", "methods_and_checks": ["r²SCAN forms and saddles in the DFT code, from a learned potential's search, with the other methods as single points on those structures, scaled to their own lattices. They're at 0 K, with one defect in a small periodic cell. Each activation energy counts from the lowest state in its own cell, so a boundary that binds the mover can have a higher one than the crystal and still carry more. H, B, C, N and O were made to travel only as interstitials. This sort missed its lab check, of activation energies in metals. Differences between guests in one metal were off by 0.41 eV, or 148% of their measured size. Differences between metals' self-diffusion were off by 0.50 eV, or 54% of their measured size. Most guests' measurements are of the triple product, which includes segregation, and were compared with the route's top over the guest in the perfect crystal. The median of three of our higher-energy boundaries stood for a polycrystal. Each was taken in its easiest direction, though a real polycrystal needs the harder ones too."], "members": [{"member": "Al (fcc)", "r²SCAN": -0.62, "PBEsol": -0.67, "RPBE": -0.57}, {"member": "Cu (fcc)", "r²SCAN": -0.79, "PBEsol": -0.82, "RPBE": -0.7}, {"member": "Mo (bcc)", "r²SCAN": -1.65, "PBEsol": -1.61, "RPBE": -1.5}, {"member": "W (bcc)", "r²SCAN": -2.38, "PBEsol": -2.27, "RPBE": -2.15}], "agreement": {"margin": 0.05, "all methods": {"on_each_member's_sign": {"agree": 4, "disagree": 0}, "on_each_pair's_order": {"agree": 6, "disagree": 0}}, "PBEsol against r²SCAN": {"on_each_member's_sign": {"agree": 4, "disagree": 0}, "on_each_pair's_order": {"agree": 6, "disagree": 0}, "mean_difference": 0.0175, "mean_absolute_difference_as_percent_of_the_mean_size": 4.2, "mean_absolute_difference_in_changes_between_members_as_percent_of_their_mean_size": 9.0}, "RPBE against r²SCAN": {"on_each_member's_sign": {"agree": 4, "disagree": 0}, "on_each_pair's_order": {"agree": 6, "disagree": 0}, "mean_difference": 0.13, "mean_absolute_difference_as_percent_of_the_mean_size": 9.6, "mean_absolute_difference_in_changes_between_members_as_percent_of_their_mean_size": 9.8}}}, {"quantity": "activation energy of that mover's dilute flux in the easiest direction less the perfect crystal's, in eV (with the segregation energy counted)", "methods_and_checks": ["r²SCAN forms and saddles in the DFT code, from a learned potential's search, with the other methods as single points on those structures, scaled to their own lattices. They're at 0 K, with one defect in a small periodic cell. Each activation energy counts from the lowest state in its own cell, so a boundary that binds the mover can have a higher one than the crystal and still carry more. H, B, C, N and O were made to travel only as interstitials. This sort missed its lab check, of activation energies in metals. Differences between guests in one metal were off by 0.41 eV, or 148% of their measured size. Differences between metals' self-diffusion were off by 0.50 eV, or 54% of their measured size. Most guests' measurements are of the triple product, which includes segregation, and were compared with the route's top over the guest in the perfect crystal. The median of three of our higher-energy boundaries stood for a polycrystal. Each was taken in its easiest direction, though a real polycrystal needs the harder ones too."], "members": [{"member": "Al (fcc)", "r²SCAN": -0.92, "PBEsol": -0.92, "RPBE": -0.81}, {"member": "Cu (fcc)", "r²SCAN": -1.0, "PBEsol": -1.04, "RPBE": -0.92}, {"member": "Mo (bcc)", "r²SCAN": -2.33, "PBEsol": -2.12, "RPBE": -2.07}, {"member": "W (bcc)", "r²SCAN": -3.73, "PBEsol": -3.36, "RPBE": -3.31}], "agreement": {"margin": 0.05, "all methods": {"on_each_member's_sign": {"agree": 4, "disagree": 0}, "on_each_pair's_order": {"agree": 6, "disagree": 0}}, "PBEsol against r²SCAN": {"on_each_member's_sign": {"agree": 4, "disagree": 0}, "on_each_pair's_order": {"agree": 6, "disagree": 0}, "mean_difference": 0.135, "mean_absolute_difference_as_percent_of_the_mean_size": 7.8, "mean_absolute_difference_in_changes_between_members_as_percent_of_their_mean_size": 14.8}, "RPBE against r²SCAN": {"on_each_member's_sign": {"agree": 4, "disagree": 0}, "on_each_pair's_order": {"agree": 6, "disagree": 0}, "mean_difference": 0.218, "mean_absolute_difference_as_percent_of_the_mean_size": 10.9, "mean_absolute_difference_in_changes_between_members_as_percent_of_their_mean_size": 12.0}}}]}